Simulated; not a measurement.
{"formula": "Fr2KLuCl6", "space_group": "Fm-3m", "property": "effective masses", "method": {"name": "r²SCAN+rVV10 without spin–orbit coupling or phonons, as the bare bands' conductivity masses, averaged over each edge's carriers at 300 K", "program": "The DFT code and BoltzTraP2 26.3.1"}, "notes": ["The distance to the next band is the least at one k-point, among the states within 0.1 eV of the edge.", "Spin–orbit coupling on its heavy atoms can change the masses markedly.", "Spin–orbit coupling splits a degenerate valence top, and in our tests on nine cubic crystals made the holes' density-of-states mass 1.8 times lighter.", "The remaining notes are on the crystal's structure and ground state.", "Nearly all the compounds of Fr from which the hull is built are copies of like elements' compounds, so a missing competing phase is likelier than usual.", "The gap of a halide in r²SCAN+rVV10 is typically 25 to 35% too narrow, by our tests."], "caution": "Some of these results are doubtful; see the notes after them.", "structure": {"cell": {"a": 11.01}, "sites": [["Fr", "8c", 0.25, 0.25, 0.25], ["K", "4a", 0, 0, 0], ["Lu", "4b", 0.5, 0.5, 0.5], ["Cl", "24e", 0.267, 0, 0]], "relaxed_in": "r²SCAN+rVV10", "starting_structure": "a guess, made by putting other elements into another crystal's structure, with its cell estimated from like compounds, by learned potentials and a fit to DFT's volumes"}, "values": {"electron_mass_mₑ": 0.38, "electron_density_of_states_mass_mₑ": 0.38, "effective_density_of_conduction_states_at_300_K_per_cm3": 5.8e+18, "conduction_bottom_at": "Γ", "distance_to_the_next_conduction_band_eV": 0.24, "hole_mass_mₑ": 3.3, "hole_density_of_states_mass_mₑ": 11, "effective_density_of_valence_states_at_300_K_per_cm3": 9.6e+20, "valence_top_at": "Γ", "distance_to_the_next_valence_band_eV": 0.0}, "ground_state": {"method": "r²SCAN+rVV10", "program": "dft", "energy_above_hull_meV_per_atom": 0, "magnetic_order": "none"}, "notes_on_the_results": {"notes": ["Three bands meet at the valence top, to within 5 meV."], "on_the_method": {"known_error": "We have no test on bands as narrow as its holes', whose masses depend strongly on the functional, and whose real carriers often hop as small polarons, while in our tests the electrons' masses of 12 semiconductors were 8% off HSE06's."}}, "run_times": {"this_property": ["r²SCAN+rVV10 single point with band energies, 3 runs (10 atoms, 3×3×3 k-mesh): from 23 s (bands at 16 k-points) to 45 s (bands at 14 k-points) on 4 vCPUs (Intel Xeon), summing to 92 s.", "r²SCAN+rVV10 single point with band energies, 4 runs (10 atoms, 3×3×3 k-mesh): from 30 s (bands at 76 k-points) to 55 s (bands at 320 k-points) on 16 vCPUs (Intel Xeon), summing to 2.8 min.", "BoltzTraP2, band interpolation and Boltzmann transport (10 atoms, 13 bands, 162 irreducible k-points): 10 s on 4 vCPUs (AMD EPYC).", "Together these used 52 vCPU-minutes."]}}